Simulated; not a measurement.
{"series": "Pairs of Sn on a site of Zn with a defect on a site of Zn in wurtzite ZnO, at the charge +2", "what_changes": "the partner", "about": "These values are gathered from the members' own records, and the series may have further members that aren't given here. A pair of members is compared in the methods that have both. The methods disagree on it if two put it in opposite orders, each by more than any stated margin, and it's otherwise too close to tell if one is within that margin. Signs are counted likewise. A percentage is null where the mean size is within the margin. Agreement between methods doesn't show that they're right.", "quantities": [{"quantity": "the relaxation volume with the Fermi level tied to the conduction band's edge, in Å³", "methods_and_checks": ["Plane-wave PAW DFT, from supercells' stresses, with each method on its own lattice. Against measurements, and as a share of their mean size, HSE06 missed the volumes of 12 dopants in Si, Ge, GaAs and diamond by 20% on average, the pressure shifts of 16 levels in Si, Ge, GaAs and InP by 19%, and the traceless dipoles of 6 defects in Si and diamond by 26%, with every clear sign right. Most of those levels' shifts are largely the band's own. No other host was checked, and so no oxide or nitride."], "members": [{"member": "Ag on a site of Zn", "HSE06": 25.0, "DD-r²SCAN": 24.0, "r²SCAN": 23.1}, {"member": "Cu on a site of Zn", "HSE06": 17.2, "DD-r²SCAN": 16.5, "r²SCAN": 15.9, "HSEsol": 16.1}, {"member": "Si on a site of Zn", "HSE06": 15.9, "DD-r²SCAN": 15.0, "r²SCAN": 14.7}, {"member": "a vacancy of Zn", "HSE06": 18.1, "DD-r²SCAN": 14.4, "HSEsol": 13.5}], "agreement": {"margin": 0.7, "all methods": {"on_each_member's_sign": {"agree": 4, "disagree": 0}, "on_each_pair's_order": {"agree": 4, "disagree": 1, "too_close_to_tell": 1}}, "DD-r²SCAN against HSE06": {"on_each_member's_sign": {"agree": 4, "disagree": 0}, "on_each_pair's_order": {"agree": 4, "disagree": 1, "too_close_to_tell": 1}, "mean_difference": -1.58, "mean_absolute_difference_as_percent_of_the_mean_size": 8.3, "mean_absolute_difference_in_changes_between_members_as_percent_of_their_mean_size": 32.3}, "r²SCAN against HSE06": {"on_each_member's_sign": {"agree": 3, "disagree": 0}, "on_each_pair's_order": {"agree": 3, "disagree": 0}, "mean_difference": -1.47, "mean_absolute_difference_as_percent_of_the_mean_size": 7.6, "mean_absolute_difference_in_changes_between_members_as_percent_of_their_mean_size": 7.7}, "HSEsol against HSE06": {"on_each_member's_sign": {"agree": 2, "disagree": 0}, "on_each_pair's_order": {"agree": 0, "disagree": 1}, "mean_difference": -2.85, "mean_absolute_difference_as_percent_of_the_mean_size": 16.1, "mean_absolute_difference_in_changes_between_members_as_percent_of_their_mean_size": 388.9}}}]}